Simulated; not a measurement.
{"series": "Tensile strength of the Σ7 (321)[-111] symmetric tilt boundary of W (bcc) with guests, at 2.7 atoms per nm²", "what_changes": "the guest", "about": "These values are gathered from the members' own records, and the series may have further members that aren't given here. A pair of members is compared in the methods that have both. The methods disagree on it if two put it in opposite orders, each by more than any stated margin, and it's otherwise too close to tell if one is within that margin. Signs are counted likewise. A percentage is null where the mean size is within the margin. Agreement between methods doesn't show that they're right.", "quantities": [{"quantity": "the ideal tensile strength, in GPa", "methods_and_checks": ["Plane-wave PAW DFT in VASP 6.6.1 (our patched build, which its runs name), at 0 K, without vibrations or spin–orbit coupling. A periodic bicrystal is stretched along its boundaries' normal, with its width held at the bulk's and no shear strain, and its atoms are relaxed at each step. The strength is the highest normal stress on that path. r²SCAN, PBEsol and RPBE each have a path of their own, on their own lattice and with their own random shaking. The cell is too small for a crack or a dislocation to start locally, so this is an ideal strength, far above a real one. In our tests, other shaking and a finer k-mesh changed 15 strengths of six boundaries by a median 2%, but one by over 10% (Cu with Bi), and moved Cu's stresses before the peak by up to 9% of its strength, and Al's by about 5%. Merely rerunning an Ir boundary that rearranges changed its strength by up to 12%. Doubling the cell's narrow side lowered the strength of Mo's Σ5 (310) by 11%, and made the Σ3 (111) of Mo and W give way sooner too, but didn't change that of NiAl's Σ5 (310). A second code, our DFT code, with the unstretched cell's height and shear relaxed, gave seven r²SCAN strengths from 5% lower to 0.5% higher. This sort passed its lab check, of the sign of a guest's effect in metals, but with no margin. By the median of two or three boundaries, r²SCAN had the right sign for 36 of 37 pairs of guest and metal that mechanical tests find embrittled, and for 4 of 6 that they find strengthened. Three of those six changes are within 2% of zero, and it wrongly has Th weaken Ir by about 30%. Two more pairs had too few values. Most of the measurements are loose, and the strengths' sizes are unchecked."], "members": [{"member": "B as an interstitial", "r²SCAN": 38.3, "PBEsol": 39.1, "RPBE": 33.8}, {"member": "C as an interstitial", "r²SCAN": 33.6, "PBEsol": 34.5, "RPBE": 29.6}, {"member": "O as an interstitial", "r²SCAN": 28.4, "PBEsol": 30.6, "RPBE": 24.4}, {"member": "P as an interstitial", "r²SCAN": 30.5, "PBEsol": 31.2, "RPBE": 27.7}, {"member": "Ni in place of W", "r²SCAN": 32.6, "PBEsol": 33.0, "RPBE": 29.2}], "agreement": {"margin": 2.0, "all methods": {"on_each_member's_sign": {"agree": 5, "disagree": 0}, "on_each_pair's_order": {"agree": 6, "disagree": 0, "too_close_to_tell": 4}}, "PBEsol against r²SCAN": {"on_each_member's_sign": {"agree": 5, "disagree": 0}, "on_each_pair's_order": {"agree": 7, "disagree": 0, "too_close_to_tell": 3}, "mean_difference": 1.0, "mean_absolute_difference_as_percent_of_the_mean_size": 3.1, "mean_absolute_difference_in_changes_between_members_as_percent_of_their_mean_size": 16.6}, "RPBE against r²SCAN": {"on_each_member's_sign": {"agree": 5, "disagree": 0}, "on_each_pair's_order": {"agree": 7, "disagree": 0, "too_close_to_tell": 3}, "mean_difference": -3.74, "mean_absolute_difference_as_percent_of_the_mean_size": 11.4, "mean_absolute_difference_in_changes_between_members_as_percent_of_their_mean_size": 17.5}}}, {"quantity": "its change from that of the clean boundary, in per cent", "methods_and_checks": ["Plane-wave PAW DFT in VASP 6.6.1 (our patched build, which its runs name), at 0 K, without vibrations or spin–orbit coupling. A periodic bicrystal is stretched along its boundaries' normal, with its width held at the bulk's and no shear strain, and its atoms are relaxed at each step. The strength is the highest normal stress on that path. r²SCAN, PBEsol and RPBE each have a path of their own, on their own lattice and with their own random shaking. The cell is too small for a crack or a dislocation to start locally, so this is an ideal strength, far above a real one. In our tests, other shaking and a finer k-mesh changed 15 strengths of six boundaries by a median 2%, but one by over 10% (Cu with Bi), and moved Cu's stresses before the peak by up to 9% of its strength, and Al's by about 5%. Merely rerunning an Ir boundary that rearranges changed its strength by up to 12%. Doubling the cell's narrow side lowered the strength of Mo's Σ5 (310) by 11%, and made the Σ3 (111) of Mo and W give way sooner too, but didn't change that of NiAl's Σ5 (310). A second code, our DFT code, with the unstretched cell's height and shear relaxed, gave seven r²SCAN strengths from 5% lower to 0.5% higher. This sort passed its lab check, of the sign of a guest's effect in metals, but with no margin. By the median of two or three boundaries, r²SCAN had the right sign for 36 of 37 pairs of guest and metal that mechanical tests find embrittled, and for 4 of 6 that they find strengthened. Three of those six changes are within 2% of zero, and it wrongly has Th weaken Ir by about 30%. Two more pairs had too few values. Most of the measurements are loose, and the strengths' sizes are unchecked."], "members": [{"member": "B as an interstitial", "r²SCAN": 16.1, "PBEsol": 18.3, "RPBE": 17.0}, {"member": "C as an interstitial", "r²SCAN": 1.9, "PBEsol": 4.4, "RPBE": 2.3}, {"member": "O as an interstitial", "r²SCAN": -13.9, "PBEsol": -7.4, "RPBE": -15.4}, {"member": "P as an interstitial", "r²SCAN": -7.6, "PBEsol": -5.5, "RPBE": -4.2}, {"member": "Ni in place of W", "r²SCAN": -1.2, "PBEsol": -0.1, "RPBE": 1.1}], "agreement": {"margin": 10.0, "all methods": {"on_each_member's_sign": {"agree": 1, "disagree": 0, "too_close_to_tell": 4}, "on_each_pair's_order": {"agree": 5, "disagree": 0, "too_close_to_tell": 5}}, "PBEsol against r²SCAN": {"on_each_member's_sign": {"agree": 1, "disagree": 0, "too_close_to_tell": 4}, "on_each_pair's_order": {"agree": 5, "disagree": 0, "too_close_to_tell": 5}, "mean_difference": 2.88, "mean_absolute_difference_as_percent_of_the_mean_size": null, "mean_absolute_difference_in_changes_between_members_as_percent_of_their_mean_size": 16.1}, "RPBE against r²SCAN": {"on_each_member's_sign": {"agree": 2, "disagree": 0, "too_close_to_tell": 3}, "on_each_pair's_order": {"agree": 6, "disagree": 0, "too_close_to_tell": 4}, "mean_difference": 1.1, "mean_absolute_difference_as_percent_of_the_mean_size": null, "mean_absolute_difference_in_changes_between_members_as_percent_of_their_mean_size": 16.8}}}]}